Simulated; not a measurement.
{"reaction": "TiBr4 + GeH2 → Ti(GeH2Br)Br3", "what": "Insertion in the gas: GeH2 inserts into the Ti–Br bond.", "about": "One reaction of two uncharged molecules in the gas. The first is a precursor for atomic layer or chemical vapour deposition, a fragment of one or the product of its earlier exchanges, and the other a co-reactant, etchant, by-product or radical that it may meet. Such reactions run where doses overlap, and are only analogues of those on a surface. The reaction was listed by rule, so the same pair may react faster in another way, and its molecules may never have been made. Each is taken as a monomer, though some, such as BH3 and many of Al's, dimerise. Formulas show which atoms are joined, and no multiple bonds.", "method": {"program": "PySCF 2.15.1, in Gaussian basis sets with density fitting. Elements beyond Kr have scalar-relativistic core potentials, and lighter ones no relativity.", "search": "The learned potential OrbMol-v2 searched each molecule's shapes, conformers and spins. It sought the path from random guesses with the bonds half made, and by drawing the free molecules together, and followed each saddle down on both sides. Isomers of one complex are taken to interconvert freely.", "structures": "The lowest few forms of each molecule and the lowest path's saddles were relaxed in ωB97X-D3(BJ), in def2-TZVP with def2-SVP on C and H. So were that path's intermediates, and the reactants' complex and the deepest one where the potential binds them by over 34 kJ/mol, in one whole spin. That functional also gave the harmonic vibrations (by finite differences), the dipoles, the Mayer bond orders and the Hirshfeld charges, whose free atoms are spherical, spin-restricted Hartree–Fock ones.", "energies": "Single points on those structures in def2-TZVPD, with no counterpoise correction. ωB97M-V is the main method, and each molecule has the spin that is lowest in it. Open shells are unrestricted, and so is a singlet saddle, pair's complex or molecule with a partly filled d shell, where ωB97X-D3(BJ) finds that lower. Those states were tested for stability only in that functional, from which the others start. The d⁰ molecules of Cr, Ru and Os were tested too, unless a doubt says otherwise, but are taken as open shells only where all four functionals prefer that by 8 kJ/mol or more, since exact exchange favours it. Other singlet molecules are restricted and untested. r²SCAN has no exact exchange, and usually puts barriers too low. Spin–orbit coupling is left out, but for the levels of free O, OH and halogen atoms, which are from separate first-order PBE0 runs in our DFT code.", "CCSD(T)": "On restricted Hartree–Fock orbitals with a frozen core, in def2-TZVPP, plus MP2's change on going to def2-QZVPP. It isn't extrapolated to a complete basis. Transition metals' outer s and p shells, and the d shells of Ga to Br and In to I, are correlated in these valence bases with no counterpoise correction, which overbinds their saddles and complexes (by up to 26 kJ/mol, or 39%, in a few tests in MP2).", "thermal_terms": "Ideal gases at 1 bar, of rigid rotors with unscaled harmonic vibrations, each in one conformer. The entropy of modes under about 100 cm⁻¹ is damped by Grimme's formula. All the methods share these terms.", "rates": "Transition-state theory from the free reactants over each saddle, with Eckart's tunnelling. That is in series with their meeting, as hard spheres 5 Å across, and with the products' parting, by detailed balance with such a meeting (or for a single product, with its falling apart at kT/h). They're forward rates, in the limit of high pressure, with any complex in a steady state. An error of 10 kJ/mol changes one eightfold at 300 °C. The shared entropies' error can be tenfold too, and isn't in the spread."}, "known_errors": ["Against measurements on small molecules, ωB97M-V missed three of our five marks. Its reaction enthalpies are off by 7 kJ/mol on average (8%) in 27 cases with no transition metal, which passed, and by 20 (24%) in 14 with one, which missed. Its 16 rates of abstraction are off threefold on average, which passed. Its 12 other rates are off twentyfold, and their changes between like cases by 106%, which missed. The worst are its only two of transition metals: Ti(NMe2)4 with NH3 is ten million times too slow, for no known reason, and Fe(CO)4 with H2, which changes spin, 20,000 times too fast. Its 20 activation energies are off by 7 kJ/mol (42%), which missed. In that order CCSD(T), which lacks that Ti case, is off by 6%, 16%, elevenfold, eightfold and 21%. Four more cases have no calculated rate. Nearly all the rates are of silanes and germanes, and none is of Mo, W, Ru, Rh or Ir, nor of an exchange between centres, a silylation, an addition to an oxo or a transfer of O.", "In 47 random cases with a rate, most of them small, a separate search from other random starts gave one over ten times higher in 1 (2%), by 300,000 times, and over ten times lower in 2.", "DFT refines only the potential's lowest saddle for a stage, unless that fails. "], "molecules": {"TiBr4": {"spin": "singlet", "reacting_bonds": ["Ti–Br 2.30 Å, order 1.24"], "dipole_D": 0.0, "symmetry_number": 12}, "GeH2": {"spin": "singlet", "dipole_D": 0.05, "symmetry_number": 2}, "Ti(GeH2Br)Br3": {"spin": "singlet", "reacting_bonds": ["Ti–Ge 2.48 Å, order 0.90", "Ge–Br 2.40 Å, order 0.71"], "dipole_D": 3.14, "symmetry_number": 1}}, "the_parted_bond_in_the_product": "Ti–Br 2.66 Å, order 0.57", "reaction_enthalpy_at_298_K_kJ_mol": {"ωB97M-V": -106.8, "PW6B95-D3(BJ)": -111.5, "PBE0-D3(BJ)": -120.3, "r²SCAN-D4": -112.4, "CCSD(T)": -106.8, "range": "13.5 kJ/mol, 12% of their mean size", "signs": "agree"}, "of_which_zero_point_kJ_mol": 12.8, "reaction_entropy_at_298_K_J_mol_K": -142.8, "ωB97M-V_reaction_free_energy_at_1_bar_kJ_mol": {"100 °C": -53.0, "200 °C": -38.2, "300 °C": -23.4, "400 °C": -8.8}, "paths": [{"whole_spin": "singlet", "tries": 240, "path": "The lowest found. A lower one may exist.", "stages": [{"saddle_between": "the reactants' complex and the product, by descents in DFT", "imaginary_mode_cm-1": "118i", "enthalpy_over_the_free_reactants_at_298_K_kJ_mol": {"ωB97M-V": -25.0, "PW6B95-D3(BJ)": -32.2, "PBE0-D3(BJ)": -34.4, "r²SCAN-D4": -34.6, "CCSD(T)": -26.9, "range": "9.6 kJ/mol, 31% of their mean size", "signs": "agree"}, "of_which_zero_point_kJ_mol": 6.6, "entropy_at_298_K_J_mol_K": -135.8, "parting": ["Ti–Br 2.34 Å, order 1.06"], "forming": ["Ti–Ge 3.73 Å, order 0.04", "Ge–Br 2.80 Å, order 0.28"], "charge_on_the_first_reactants_atoms_e": 0.17, "structure_Å": "Ti 0.00 0.00 0.00; Br 0.35 1.77 1.40; Br -2.27 -0.59 -0.02; Br 0.68 0.50 -2.12; Br 1.16 -1.82 0.77; Ge -2.99 1.75 -1.38; H -4.42 1.43 -0.77; H -2.54 2.51 -0.05"}], "lowest_complexes_found": [{"what": "an intermediate with both the old and the new bonds, off the path that was found", "enthalpy_over_the_free_reactants_at_298_K_kJ_mol": {"ωB97M-V": -100.7, "PW6B95-D3(BJ)": -120.6, "PBE0-D3(BJ)": -117.8, "r²SCAN-D4": -111.7, "range": "19.9 kJ/mol, 18% of their mean size", "signs": "agree"}, "entropy_at_298_K_J_mol_K": -153.7, "parting": ["Ti–Br 2.62 Å, order 0.60"], "forming": ["Ti–Ge 2.73 Å, order 0.54", "Ge–Br 2.45 Å, order 0.68"], "other_bonds_between_the_two": ["Ti–H 1.95 Å, order 0.33", "Ti–H 1.95 Å, order 0.33"], "charge_on_the_first_reactants_atoms_e": -0.12}]}], "rates": {"°C": [100, 200, 300, 400], "log10_rate_constant_cm3_per_molecule_and_s": {"ωB97M-V": [-10.2, -10.8, -11.2, -11.4], "PW6B95-D3(BJ)": [-9.7, -10.1, -10.5, -10.9], "PBE0-D3(BJ)": [-9.6, -9.9, -10.4, -10.7], "r²SCAN-D4": [-9.6, -9.9, -10.4, -10.7], "CCSD(T)": [-10.0, -10.6, -11.0, -11.3], "range": [0.6, 0.9, 0.8, 0.7]}, "ωB97M-V_log10_chance_per_collision": [-0.7, -1.3, -1.7, -2.0], "ωB97M-V_limited_at_300_°C_by": "a saddle", "ωB97M-V_tunnelling_factor_at_the_highest_saddle": [1.0, 1.0, 1.0, 1.0]}, "doubts": ["A single product has to lose its energy in collisions, so at a reactor's low pressure the rate can be far lower, or the product may fall apart in another way.", "Some of these results are doubtful; see the notes after them."], "notes_on_the_results": {"doubts": ["Its highest saddle lies below the free reactants in electronic energy, where transition-state theory overstates the rate. No barrier was sought on the way into the complex before it.", "In the product the parted bond is only 0.36 Å longer than it was, so some of it remains, as a bridge or as in a σ complex."]}, "run_times": ["search over shapes, conformers and spins, with the learned potential OrbMol-v2, 3 runs (3 to 8 atoms): 9 to 32 s each on 4 vCPUs (AMD EPYC, Intel Xeon).", "ωB97X-D3(BJ) relaxations and vibrations, and single points in four functionals, in PySCF, 2 runs (5 to 8 atoms): 581 to 6,460 s each on 8 vCPUs (AMD EPYC).", "ωB97X-D3(BJ) relaxations and vibrations, and single points in four functionals, in PySCF (3 atoms): 19 s on 4 vCPUs (AMD EPYC).", "search for a reaction's path, with the learned potential OrbMol-v2, 2 runs (8 atoms): 268 to 299 s each on 16 vCPUs (AMD EPYC).", "ωB97X-D3(BJ) saddle search and vibrations, and single points in four functionals, in PySCF (8 atoms): 4,910 s on 8 vCPUs (AMD EPYC).", "ωB97X-D3(BJ) relaxation of a complex, its vibrations, and single points in four functionals, in PySCF (8 atoms): 4,156 s on 8 vCPUs (Intel Xeon).", "CCSD(T) in a triple-zeta basis, and MP2 in that and a quadruple-zeta one, in PySCF, 2 runs (8 atoms): 2,866 to 3,073 s each on 32 vCPUs (AMD EPYC).", "CCSD(T) in a triple-zeta basis, and MP2 in that and a quadruple-zeta one, in PySCF (5 atoms): 996 s on 16 vCPUs (AMD EPYC).", "CCSD(T) in a triple-zeta basis, and MP2 in that and a quadruple-zeta one, in PySCF (3 atoms): 7 s on 4 vCPUs (AMD EPYC)."]}